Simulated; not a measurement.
{"material": "P2₁/c As₂S₃(010) on Fm-3m Cs₂PbCl₆(110)", "family": "junctions of semiconductors and insulators", "design": {"substrate": "Cs2PbCl6", "film": "As2S3", "fit": 1}, "method": "One abrupt interface between two stoichiometric slabs in vacuum, at 0 K, with the film strained to the substrate. Indices are on the axes of each space group's standard setting. Each crystal was relaxed beforehand in r²SCAN+rVV10 in VASP. The learned potential PET-MAD ranked its faces and endings, and with D3 chose the arrangement, and but for magnetic metals and some other magnets set the film's thinning and inner displacements and each slab's far face, which DFT holds as they are. r²SCAN+rVV10 in our DFT code (PAW, 480 eV, dipole correction) relaxed up to 6 Å on each side of the interface, and the same atoms of each slab alone, for up to three pairs of endings. The values are those of the pair with the highest work of separation less the cost of its two cuts, which is the potential's less what the bare slabs gain in DFT. Band edges are those of the unstrained bulk crystals in HSE06, plus any spin–orbit shift from r²SCAN in VASP, lined up by the atoms' potentials in each slab's middle, and followed to the interface along any field there.", "check_against_measurements": {"summary": "The valence offsets were compared with published measurements on 103 pairs, whatever face was measured, and the conduction offsets on 40, many of them derived from measured gaps. They were 0.91 and 0.93 eV off (root mean square). Half of the valence offsets were within 0.38 eV, but 19 missed by over 1 eV, and the worst by 3.9 eV. Sorted afterwards, those with a face that is said to be made neutral by a partly filled plane, or with a warning of a field, did no better than predicting no change, and those with a gap of over 6 eV were about 1.2 eV off. The work and the dipole are unchecked. About a fifth of the library was added after this comparison: most of its magnets, ordered alloys and semimetals, every crystal of over 24 atoms, and those with Pr, Nd or a noble gas.", "properties": {"valence offset": {"bar": "missed, with a mean error in a change of 0.92 eV, against a bar of 0.35 and 1.76 for predicting no change", "least_change_taken_as_resolved": "0.95 eV"}, "conduction offset": {"bar": "missed, with a mean error in a change of 0.70 eV, against a bar of 0.35 and 1.42 for predicting no change", "least_change_taken_as_resolved": "0.95 eV"}}}, "known_limit": "Our DFT code often warns that a k-mesh, which is shifted off Γ, lacks the crystal's symmetry. For 107 bulk crystals with that warning, the HSE06 gaps were within 0.1 eV of VASP's. Its effect on the slabs is untested.", "warnings": ["Nothing tests how far the two crystals would react in time, or whether this interface could be grown. Other faces, endings or oxygen contents can give very different values."], "caution": "Some of these results are doubtful; see the notes after them.", "substrate": {"formula": "Cs2PbCl6", "space_group": "Fm-3m", "lattice_lengths_A": [10.377, 10.377, 10.377], "face": "(110)", "cells_in_the_ending": 1, "outer_planes_before_relaxing": "Cl₂, Cs₂PbCl₂ at 1.8 Å (the cut goes through a plane of Cl₄, and leaves it partly filled, with Cl₂)", "on_the_relaxed_bare_face": "each element's outermost atom lies at a depth of 0.0 Å for Cl, 1.7 Å for Pb and 1.9 Å for Cs", "hse06_gap_eV": 2.42, "r2scan_rvv10_gap_without_spin_orbit_coupling_eV": 1.59, "spin_orbit_coupling_included": true, "bare_ionisation_energy_eV": 8.29, "bare_electron_affinity_eV": 5.87}, "film": {"formula": "As2S3", "space_group": "P2_1/c", "lattice_lengths_A": [4.258, 9.609, 12.206], "face": "(010)", "cells_in_the_ending": 1, "outer_planes_before_relaxing": "S₂, As₂S at 0.9 Å, As₂S at 2.0 Å, S₂ at 2.7 Å", "on_the_relaxed_bare_face": "each element's outermost atom lies at a depth of 0.0 Å for S and 0.7 Å for As", "note": "The lattice lengths are the unstrained crystal's, and the bare levels the strained film's.", "hse06_gap_eV": 2.7, "r2scan_rvv10_gap_without_spin_orbit_coupling_eV": 2.06, "spin_orbit_coupling_included": true, "bare_ionisation_energy_eV": 6.36, "bare_electron_affinity_eV": 3.66}, "fit": "3 cells of As₂S₃(010) on 2 of Cs₂PbCl₆(110), with [100] along [1-1-2], in 152.3 Å² and 210 atoms; the film is strained by +4.5% and −0.5% in the plane and −1.0% along its normal", "values": {"valence_offset_eV": 1.89, "conduction_offset_eV": 2.17, "work_of_separation_J_per_m2": 0.14, "shortest_distance_across_A": 3.16, "interface_dipole_eV": -0.04, "alignment": "staggered (type II), with the lower conduction edge in Cs₂PbCl₆ and the higher valence edge in As₂S₃"}, "standard_errors": {"valence_offset_eV": 0.2, "conduction_offset_eV": 0.2, "interface_dipole_eV": 0.2}, "definitions": {"valence_offset_eV": "The film's valence edge less the substrate's.", "conduction_offset_eV": "The film's conduction edge less the substrate's.", "work_of_separation_J_per_m2": "The energy to part the interface into two relaxed slabs, with the film still strained.", "shortest_distance_across_A": "The shortest distance between an atom of the substrate and one of the film.", "interface_dipole_eV": "How far joining raises the film's levels against the substrate's, from where a common vacuum level puts them.", "standard_errors": "Rough allowances for tied endings, a field in a slab, charge in r²SCAN's bands or a semimetal's gap on the k-mesh. They aren't statistical, and leave out the method's own error."}, "search": ["the learned potential PET-MAD, with D3's dispersion, relaxed 32 placings, and has a work of separation of 0.17 J/m² for this one", "Cs₂PbCl₆ ends, before relaxing and in one cell of its face, in Cl₂, Cs₂PbCl₂ at 1.8 Å (the cut goes through a plane of Cl₄, and leaves it partly filled, with Cl₂)", "As₂S₃ ends, before relaxing and in one cell of its face, in S₂, As₂S at 0.9 Å, As₂S at 2.0 Å, S₂ at 2.7 Å"], "other_endings": [], "bonding": "shortest distance across 3.16 Å (S–Cl, the film's atom first); contacts within 1.17 times their covalent radii and 0.7 Å of both atoms' shortest: none", "structure": {"cell_A": [[7.337, 10.377, 0.0], [-7.337, 10.377, 0.0], [0.0, 0.0, 51.2]], "symbols": "Cl Cl Cs Cs Pb Cl Cl Cl Cl Cl Cl Cs Cs Pb Cl Cl Cl Cl Cl Cl Cs Cs Pb Cl Cl Cl Cl Cl Cl Cs Cs Pb Cl Cl Cl Cl Cl Cl Cs Cs Pb Cl Cl Cl Cl Cl Cl Cs Cs Pb Cl Cl Cl Cl Cl Cl Cs Cs Pb Cl Cl Cl Cl Cl Cl Cs Cs Pb Cl Cl Cl Cl Cl Cl Cs Cs Pb Cl Cl Cl Cl Cl Cl Cs Cs Pb Cl Cl Cl Cl S S As As S S As As S S S S As As S S As As S S S S As As S S As As S S S S As As S S As As S S S S As As S S As As S S S S As As S S As As S S S S As As S S As As S S S S As As S S As As S S S S As As S S As As S S S S As As S S As As S S S S As As S S As As S S S S As As S S As As S S", "substrate_atoms": 90, "positions_from_the_learned_potential_A": [[-1.86, 10.38, 6.83], [-5.49, 10.37, 6.83], [-3.67, 12.85, 8.67], [3.67, 7.9, 8.67], [7.33, 10.37, 8.53], [-0.01, 7.83, 8.6], [-0.0, 2.54, 8.6], [-5.57, 10.37, 10.39], [-1.77, 10.37, 10.39], [1.89, 5.19, 10.44], [-1.9, 15.56, 10.43], [-0.0, 7.78, 12.26], [0.0, 2.59, 12.26], [3.67, 5.19, 12.26], [-3.67, 13.02, 12.26], [3.67, 7.73, 12.26], [-1.87, 15.56, 14.06], [1.87, 5.19, 14.06], [-1.8, 10.38, 14.13], [-5.54, 10.38, 14.13], [-3.67, 12.97, 15.93], [3.67, 7.78, 15.93], [0.0, 0.0, 15.93], [0.0, 7.83, 15.93], [0.0, 2.54, 15.93], [-5.54, 10.38, 17.73], [-1.8, 10.38, 17.73], [1.87, 5.19, 17.8], [-1.87, 15.56, 17.8], [-0.0, 7.79, 19.56], [0.0, 2.59, 19.57], [3.67, 5.19, 19.59], [-3.68, 13.03, 19.61], [3.67, 7.74, 19.6], [-1.9, 15.57, 21.44], [1.88, 5.19, 21.43], [-1.75, 10.42, 21.38], [-5.49, 10.37, 21.58], [-3.69, 12.94, 23.15], [3.61, 7.87, 23.12], [0.01, 20.74, 23.34], [-0.04, 7.84, 23.23], [0.01, 2.54, 23.36], [-5.59, 10.38, 25.23], [-2.02, 10.43, 24.82], [5.48, 10.38, 6.83], [1.84, 10.37, 6.83], [3.67, 12.85, 8.67], [-3.67, 7.9, 8.67], [-0.01, 10.37, 8.53], [-0.01, 18.2, 8.6], [-0.0, 12.92, 8.6], [1.77, 10.37, 10.39], [5.56, 10.37, 10.39], [1.89, 15.56, 10.44], [-1.9, 5.19, 10.43], [0.0, 18.16, 12.26], [0.0, 12.97, 12.26], [-3.67, 5.19, 12.26], [3.67, 13.02, 12.26], [-3.67, 7.73, 12.26], [-1.87, 5.19, 14.06], [1.87, 15.56, 14.06], [5.54, 10.38, 14.13], [1.8, 10.38, 14.13], [3.67, 12.97, 15.93], [-3.67, 7.78, 15.93], [0.0, 10.38, 15.93], [0.0, 18.21, 15.93], [0.0, 12.92, 15.93], [1.8, 10.38, 17.73], [5.54, 10.38, 17.73], [1.87, 15.56, 17.8], [-1.87, 5.19, 17.8], [0.01, 18.16, 19.58], [0.01, 12.98, 19.56], [3.67, 15.56, 19.6], [3.67, 13.02, 19.62], [-3.67, 7.73, 19.62], [-1.88, 5.17, 21.44], [1.89, 15.56, 21.44], [5.63, 10.37, 21.44], [1.81, 10.41, 21.45], [3.65, 12.9, 23.21], [-3.65, 7.82, 23.18], [-0.01, 10.4, 23.26], [0.03, 18.19, 23.35], [-0.01, 12.95, 23.32], [1.8, 10.34, 25.02], [5.36, 10.31, 24.91], [-0.74, 17.38, 44.37], [2.19, 10.1, 44.29], [-0.31, 15.23, 43.67], [0.02, 9.8, 43.59], [3.01, 6.62, 43.41], [-0.64, 11.81, 42.65], [-3.65, 14.99, 42.42], [0.95, 6.56, 42.38], [-1.48, 15.32, 41.74], [0.49, 8.72, 41.64], [3.45, 6.78, 39.61], [-1.91, 10.56, 39.47], [2.99, 8.92, 38.87], [0.25, 10.88, 38.78], [-2.75, 14.05, 38.64], [0.92, 8.87, 37.8], [3.93, 5.68, 37.65], [-3.13, 10.65, 37.57], [1.77, 5.37, 36.97], [-2.69, 8.51, 36.83], [-0.73, 17.41, 34.86], [2.17, 10.2, 34.71], [-0.28, 15.27, 34.11], [0.01, 9.87, 34.02], [3.0, 6.69, 33.88], [-0.66, 11.88, 33.04], [-3.66, 15.05, 32.91], [0.94, 6.63, 32.81], [-1.5, 15.37, 32.21], [0.5, 8.77, 32.07], [3.42, 6.78, 30.09], [-1.95, 10.57, 29.96], [2.96, 8.96, 29.38], [0.23, 10.92, 29.33], [-2.76, 14.09, 29.05], [0.89, 8.91, 28.36], [3.92, 5.73, 28.14], [-3.1, 10.64, 28.0], [1.76, 5.44, 27.39], [-2.65, 8.47, 27.36], [-3.18, 13.92, 44.37], [-0.25, 6.64, 44.29], [-2.75, 11.77, 43.67], [-2.42, 6.35, 43.59], [0.57, 3.16, 43.41], [-3.09, 8.35, 42.65], [-6.09, 11.53, 42.42], [-1.49, 3.1, 42.38], [-3.92, 11.86, 41.74], [-1.95, 5.26, 41.64], [1.0, 3.32, 39.61], [-4.35, 7.1, 39.47], [0.54, 5.46, 38.87], [-2.19, 7.42, 38.78], [-5.19, 10.6, 38.64], [-1.52, 5.41, 37.8], [1.48, 2.23, 37.65], [1.76, 17.57, 37.57], [-0.68, 1.91, 36.97], [2.2, 15.43, 36.83], [-3.17, 13.95, 34.86], [-0.28, 6.74, 34.71], [-2.73, 11.81, 34.11], [-2.43, 6.41, 34.02], [0.56, 3.23, 33.88], [-3.11, 8.42, 33.04], [-6.11, 11.59, 32.91], [-1.51, 3.17, 32.81], [-3.95, 11.91, 32.21], [-1.94, 5.31, 32.07], [1.02, 3.34, 30.01], [-4.42, 7.11, 29.94], [0.53, 5.49, 29.3], [-2.23, 7.42, 29.31], [-5.2, 10.63, 29.04], [-1.53, 5.44, 28.28], [1.48, 2.23, 28.05], [1.79, 17.63, 27.99], [-0.7, 1.98, 27.38], [2.21, 15.47, 27.28], [-5.63, 10.46, 44.37], [4.64, 13.56, 44.29], [-5.2, 8.32, 43.67], [2.47, 13.26, 43.59], [5.46, 10.07, 43.41], [1.8, 15.27, 42.65], [-1.2, 18.45, 42.42], [3.4, 10.02, 42.38], [0.97, 18.78, 41.74], [2.94, 12.18, 41.64], [5.89, 10.24, 39.61], [0.54, 14.02, 39.47], [5.44, 12.38, 38.87], [2.7, 14.33, 38.78], [-0.3, 17.51, 38.64], [3.37, 12.32, 37.8], [6.38, 9.14, 37.65], [-0.68, 14.11, 37.57], [4.21, 8.83, 36.97], [-0.24, 11.97, 36.83], [-5.62, 10.49, 34.86], [4.61, 13.65, 34.71], [-5.17, 8.35, 34.11], [2.46, 13.33, 34.02], [5.45, 10.15, 33.88], [1.78, 15.34, 33.04], [-1.22, 18.51, 32.91], [3.38, 10.08, 32.81], [0.94, 18.83, 32.21], [2.95, 12.23, 32.07], [5.88, 10.3, 30.01], [0.56, 14.12, 29.95], [5.44, 12.45, 29.28], [2.71, 14.4, 29.22], [-0.33, 17.59, 28.98], [3.38, 12.4, 28.23], [6.31, 9.22, 28.04], [-0.64, 14.14, 28.03], [4.11, 8.88, 27.44], [-0.2, 12.0, 27.39]], "relaxed_positions_A": [[-1.86, 10.38, 6.83], [-5.49, 10.37, 6.83], [-3.67, 12.85, 8.67], [3.67, 7.9, 8.67], [7.33, 10.37, 8.53], [-0.01, 7.83, 8.6], [-0.0, 2.54, 8.6], [-5.57, 10.37, 10.39], [-1.77, 10.37, 10.39], [1.89, 5.19, 10.44], [-1.9, 15.56, 10.43], [0.0, 7.78, 12.26], [0.0, 2.59, 12.26], [3.67, 5.19, 12.26], [-3.67, 13.02, 12.26], [3.67, 7.73, 12.26], [-1.87, 15.56, 14.06], [1.87, 5.19, 14.06], [-1.8, 10.38, 14.13], [-5.54, 10.38, 14.13], [-3.67, 12.97, 15.93], [3.67, 7.78, 15.93], [0.0, 0.0, 15.93], [0.0, 7.83, 15.93], [0.0, 2.54, 15.93], [-5.54, 10.38, 17.73], [-1.8, 10.38, 17.73], [1.87, 5.19, 17.8], [-1.87, 15.56, 17.8], [-0.0, 7.8, 19.59], [0.0, 2.58, 19.61], [3.67, 5.19, 19.6], [-3.67, 13.03, 19.6], [3.67, 7.73, 19.59], [-1.89, 15.58, 21.42], [1.87, 5.19, 21.41], [-1.75, 10.41, 21.36], [-5.49, 10.36, 21.55], [-3.69, 12.91, 23.17], [3.61, 7.88, 23.17], [0.01, 20.74, 23.34], [-0.04, 7.85, 23.2], [0.01, 2.54, 23.3], [-5.57, 10.39, 25.18], [-1.99, 10.44, 24.81], [5.48, 10.38, 6.83], [1.84, 10.37, 6.83], [3.67, 12.85, 8.67], [-3.67, 7.9, 8.67], [-0.01, 10.37, 8.53], [-0.01, 18.2, 8.6], [-0.0, 12.92, 8.6], [1.77, 10.37, 10.39], [5.56, 10.37, 10.39], [1.89, 15.56, 10.44], [-1.9, 5.19, 10.43], [0.0, 18.16, 12.26], [0.0, 12.97, 12.26], [-3.67, 5.19, 12.26], [3.67, 13.02, 12.26], [-3.67, 7.73, 12.26], [-1.87, 5.19, 14.06], [1.87, 15.56, 14.06], [5.54, 10.38, 14.13], [1.8, 10.38, 14.13], [3.67, 12.97, 15.93], [-3.67, 7.78, 15.93], [0.0, 10.38, 15.93], [0.0, 18.21, 15.93], [0.0, 12.92, 15.93], [1.8, 10.38, 17.73], [5.54, 10.38, 17.73], [1.87, 15.56, 17.8], [-1.87, 5.19, 17.8], [0.01, 18.17, 19.61], [0.01, 12.98, 19.59], [3.67, 15.56, 19.6], [3.67, 13.02, 19.6], [-3.67, 7.72, 19.61], [-1.88, 5.18, 21.42], [1.88, 15.56, 21.42], [5.62, 10.37, 21.42], [1.81, 10.41, 21.43], [3.65, 12.89, 23.26], [-3.65, 7.84, 23.25], [-0.0, 10.4, 23.25], [0.04, 18.19, 23.31], [-0.0, 12.96, 23.25], [1.81, 10.34, 24.99], [5.38, 10.32, 24.9], [-0.74, 17.44, 44.34], [2.19, 10.16, 44.26], [-0.31, 15.3, 43.64], [0.02, 9.87, 43.55], [3.01, 6.68, 43.38], [-0.64, 11.88, 42.62], [-3.65, 15.06, 42.39], [0.95, 6.62, 42.34], [-1.48, 15.38, 41.71], [0.49, 8.78, 41.61], [3.45, 6.85, 39.58], [-1.9, 10.62, 39.44], [2.99, 8.98, 38.84], [0.25, 10.94, 38.75], [-2.75, 14.12, 38.61], [0.92, 8.93, 37.77], [3.93, 5.75, 37.62], [-3.13, 10.72, 37.54], [1.77, 5.43, 36.94], [-2.69, 8.57, 36.79], [-0.73, 17.48, 34.83], [2.17, 10.26, 34.68], [-0.28, 15.34, 34.08], [0.01, 9.94, 33.99], [3.0, 6.75, 33.85], [-0.66, 11.94, 33.01], [-3.66, 15.11, 32.88], [0.94, 6.69, 32.78], [-1.5, 15.44, 32.18], [0.5, 8.84, 32.04], [3.44, 6.81, 30.07], [-1.95, 10.57, 29.96], [2.94, 8.96, 29.35], [0.21, 10.9, 29.32], [-2.77, 14.09, 29.09], [0.89, 8.91, 28.32], [3.91, 5.71, 28.14], [-3.12, 10.63, 28.01], [1.76, 5.45, 27.38], [-2.65, 8.48, 27.34], [-3.18, 13.98, 44.34], [-0.25, 6.71, 44.26], [-2.75, 11.84, 43.64], [-2.42, 6.41, 43.55], [0.57, 3.22, 43.38], [-3.09, 8.42, 42.62], [-6.09, 11.6, 42.39], [-1.49, 3.17, 42.34], [-3.92, 11.92, 41.71], [-1.95, 5.32, 41.61], [1.0, 3.39, 39.58], [-4.35, 7.16, 39.44], [0.55, 5.52, 38.84], [-2.19, 7.48, 38.75], [-5.19, 10.66, 38.61], [-1.52, 5.47, 37.77], [1.48, 2.29, 37.62], [1.76, 17.64, 37.54], [-0.68, 1.97, 36.94], [2.2, 15.49, 36.79], [-3.17, 14.02, 34.83], [-0.28, 6.8, 34.68], [-2.73, 11.88, 34.08], [-2.43, 6.48, 33.99], [0.56, 3.29, 33.85], [-3.11, 8.48, 33.01], [-6.11, 11.65, 32.88], [-1.51, 3.23, 32.78], [-3.95, 11.98, 32.18], [-1.94, 5.38, 32.04], [1.02, 3.35, 30.01], [-4.41, 7.1, 29.94], [0.52, 5.49, 29.29], [-2.24, 7.4, 29.29], [-5.21, 10.61, 29.06], [-1.53, 5.43, 28.24], [1.47, 2.23, 28.07], [1.77, 17.62, 28.0], [-0.69, 1.99, 27.37], [2.2, 15.48, 27.26], [-5.63, 10.52, 44.34], [4.64, 13.62, 44.26], [-5.2, 8.38, 43.64], [2.47, 13.33, 43.55], [5.46, 10.14, 43.38], [1.8, 15.34, 42.62], [-1.2, 18.52, 42.39], [3.4, 10.08, 42.34], [0.97, 18.84, 41.71], [2.94, 12.24, 41.61], [5.89, 10.3, 39.58], [0.54, 14.08, 39.44], [5.44, 12.44, 38.84], [2.7, 14.4, 38.75], [-0.3, 17.58, 38.61], [3.37, 12.39, 37.77], [6.38, 9.21, 37.62], [-0.68, 14.18, 37.54], [4.21, 8.89, 36.94], [-0.24, 12.03, 36.79], [-5.62, 10.56, 34.83], [4.61, 13.72, 34.68], [-5.17, 8.42, 34.08], [2.46, 13.39, 33.99], [5.45, 10.21, 33.85], [1.78, 15.4, 33.01], [-1.22, 18.57, 32.88], [3.38, 10.15, 32.78], [0.94, 18.89, 32.18], [2.95, 12.29, 32.04], [5.88, 10.3, 30.01], [0.56, 14.1, 29.94], [5.42, 12.45, 29.27], [2.7, 14.38, 29.2], [-0.33, 17.58, 29.03], [3.37, 12.39, 28.19], [6.32, 9.2, 28.06], [-0.67, 14.12, 28.04], [4.12, 8.88, 27.42], [-0.22, 12.0, 27.37]], "largest_force_eV_per_A": 0.042}, "notes_on_the_results": {"warnings": ["Cs₂PbCl₆'s bare levels, and so the dipole, are those of its partly filled plane, and may be far from a real surface's. So may the line-up, where the crystals hardly bond.", "In r²SCAN's narrower gaps the two crystals' bands overlap, so charge that passes between them may make the offsets too small."]}, "run_times": ["structure search with the learned potential PET-MAD and D3 (210 atoms): 639 s on 16 vCPUs (AMD EPYC).", "r²SCAN+rVV10 potentials and edges of a bulk crystal in our DFT code, 2 runs (9 to 20 atoms): 6 to 8 s each on 16 vCPUs (AMD EPYC).", "HSE06 band edges of a bulk crystal in our DFT code, 2 runs (9 to 20 atoms): 17 to 20 s each on 16 vCPUs (AMD EPYC, Intel Xeon).", "r²SCAN+rVV10 relaxation of a slab in our DFT code, 3 runs (90 to 210 atoms): 128 to 695 s each on 16 vCPUs (Intel Xeon).", "r²SCAN+rVV10 single point of a slab in our DFT code, 3 runs (90 to 210 atoms): 67 to 235 s each on 16 vCPUs (Intel Xeon)."]}